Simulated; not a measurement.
{"subject": "Segregation of P to the Σ11 (113)[1-10] symmetric tilt boundary of Cu (fcc)", "series": ["Guests at the Σ11 (113)[1-10] symmetric tilt boundary of Cu (fcc), in which the guest changes", "P at the grain boundaries of Cu (fcc), in which the boundary changes", "P at the Σ11 (113)[1-10] symmetric tilt boundary of fcc metals, in which the host changes"], "method": "Plane-wave PAW r²SCAN, at a cutoff of 450 eV, with no spin–orbit coupling, zero-point energy or entropy. The periodic cell has 176 sites and one guest for every 0.85 nm² of the boundary, 9.8 Å from its images. Its size is fixed, and its second boundary, whose atoms are held, is 12.0 Å away. The learned potential PET-MAD proposed forms at the boundary from 47 starts. r²SCAN relaxed 6 of those forms, mostly the likeliest to be lowest. The perfect crystal, in a cell of 108 sites, was searched likewise. The starts had the guest both on sites and in holes, and an atom that it replaces goes to the perfect crystal. A guest beside a vacancy wasn't tried, and a large one may lie lower there. Relaxations ran to 0.015 eV/Å, looser than the program's default, on 4 k-points with a Gaussian smearing of 0.25 eV. Each energy is a single point on 30 k-points, at a smearing of 0.15 eV, with a search for lower electronic states, extrapolated to no smearing. In those the program solves a few k-points and interpolates to the rest, which isn't its default, and the search's trials take a coarser mesh. The other cells' meshes are about as dense. The other methods are such single points on r²SCAN's lowest structures, scaled to their own volume of Cu: PBEsol (360 eV, lengths × 0.9964) and RPBE (360 eV, lengths × 1.0269). Neighbours are an element's atoms up to 1.25 times as far as its nearest. A segregation energy is a form's energy less that of the guest's lowest form in the perfect crystal, so a negative one means that the boundary binds it. Whether the guest would dissolve or precipitate isn't tested.", "known_errors": "In our tests on 14 cases in metals, twice the area moved the lowest segregation energy by 0.04 eV on average (6% of the mean size, and at most 0.20 eV), and the change in the work of separation by 0.05 eV on average (5% of the mean size, and at most 0.39 eV). Harder searches on other potentials found a form over 0.05 eV lower, in the bulk or at the boundary, in none of 40 random cases, and on the faces in 1 of 40.", "lab_check": "This sort missed its lab check, of segregation energies in metals. Differences between guests' enthalpies in one metal were off by 0.43 eV, or 139% of their measured size. The median of three of our higher-energy boundaries stood for a polycrystal. Ours is the lowest site's energy at 0 K, while a measurement is made hot, and averages over many sites.", "clean_boundary": {"method": "r²SCAN", "crystal": "fcc", "sigma": 11, "disorientation_deg": 50.48, "energy_J_m2": 0.348, "excess_volume_A": 0.14, "work_of_separation_J_m2": 3.36, "roomiest_hole_radius_A": 1.92, "roomiest_hole_radius_in_the_bulk_A": 1.79, "repeat_in_coincidence_cells": 1, "found_by": "A search of 2,376 trials on interatomic potentials, ranked by the learned PET-MAD, varied the grains' slide, the boundary's number of atoms and its repeat, at the crystal's composition. r²SCAN relaxed the lowest candidates, and this is the lowest of those that ended soundly, or the simplest that ties with it."}, "in_the_perfect_crystal": [{"form": "in place of Cu", "r²SCAN": {"site_without_the_guest": {"neighbours": "12 Cu at a mean 2.53 Å", "Voronoi_volume_A3": 11.4}, "guest_to_neighbours_A": {"Cu": [2.53, 2.53, 2.53, 2.53, 2.53, 2.53, 2.53, 2.53, 2.53, 2.53, 2.53, 2.53]}, "guest_Voronoi_volume_A3": 11.4, "largest_move_of_the_host_A": 0.03, "guest_Bader_charge_e": -0.57}}], "at_the_boundary": [{"form": "in place of Cu, 1.2 Å from the plane", "such_places_per_nm2": 18.87, "r²SCAN": {"site_without_the_guest": {"neighbours": "11 Cu at a mean 2.52 Å", "Voronoi_volume_A3": 11.8}, "guest_to_neighbours_A": {"Cu": [2.35, 2.45, 2.45, 2.45, 2.47, 2.47, 2.52, 2.53, 2.61, 2.65, 2.67]}, "guest_Voronoi_volume_A3": 11.6, "largest_move_of_the_host_A": 0.11, "guest_Bader_charge_e": -0.55, "segregation_energy_eV": -0.25}}, {"form": "in place of Cu, on the plane (the roomiest site)", "such_places_per_nm2": 9.43, "r²SCAN": {"site_without_the_guest": {"neighbours": "12 Cu at a mean 2.57 Å", "Voronoi_volume_A3": 12.1}, "guest_to_neighbours_A": {"Cu": [2.51, 2.53, 2.55, 2.56, 2.56, 2.56, 2.57, 2.58, 2.58, 2.59, 2.59, 2.6]}, "guest_Voronoi_volume_A3": 12.1, "largest_move_of_the_host_A": 0.06, "guest_Bader_charge_e": -0.57, "segregation_energy_eV": -0.06}}, {"form": "in place of Cu, 2.2 Å from the plane", "such_places_per_nm2": 18.87, "r²SCAN": {"site_without_the_guest": {"neighbours": "12 Cu at a mean 2.53 Å", "Voronoi_volume_A3": 11.5}, "guest_to_neighbours_A": {"Cu": [2.46, 2.48, 2.48, 2.53, 2.53, 2.55, 2.56, 2.56, 2.56, 2.57, 2.57, 2.58]}, "guest_Voronoi_volume_A3": 11.5, "largest_move_of_the_host_A": 0.05, "guest_Bader_charge_e": -0.57, "segregation_energy_eV": -0.04}}, {"form": "in place of Cu, 3.3 Å from the plane (the tightest site)", "such_places_per_nm2": 18.87, "r²SCAN": {"site_without_the_guest": {"neighbours": "12 Cu at a mean 2.52 Å", "Voronoi_volume_A3": 11.4}, "guest_to_neighbours_A": {"Cu": [2.5, 2.5, 2.5, 2.51, 2.51, 2.52, 2.52, 2.53, 2.53, 2.55, 2.55, 2.56]}, "guest_Voronoi_volume_A3": 11.4, "largest_move_of_the_host_A": 0.04, "guest_Bader_charge_e": -0.57, "segregation_energy_eV": 0.0}}, {"form": "interstitial, on the plane", "such_places_per_nm2": 9.43, "r²SCAN": {"nearest_site_of_the_clean_cell_A": 1.89, "guest_to_neighbours_A": {"Cu": [2.17, 2.17, 2.17, 2.17, 2.18, 2.18, 2.42, 2.43]}, "guest_Voronoi_volume_A3": 9.1, "largest_move_of_the_host_A": 0.3, "guest_Bader_charge_e": -0.55, "segregation_energy_eV": 0.42}}, {"form": "near a site of Cu, whose atom it has pushed into a hole, 1.3 Å from the plane", "such_places_per_nm2": 18.87, "r²SCAN": {"site_without_the_guest": {"neighbours": "11 Cu at a mean 2.52 Å", "Voronoi_volume_A3": 11.8}, "guest_off_that_site_A": 0.79, "guest_to_neighbours_A": {"Cu": [2.12, 2.18, 2.2, 2.26, 2.26, 2.5, 2.6]}, "guest_Voronoi_volume_A3": 10.4, "largest_move_of_the_host_but_for_the_pushed_atom_A": 0.41, "guest_Bader_charge_e": -0.47, "segregation_energy_eV": 1.23}}], "lowest_form": {"segregation_energy_eV": {"r²SCAN": -0.25, "PBEsol": -0.23, "RPBE": -0.2}, "agreement": "The methods agree on the sign. In r²SCAN, PBEsol and RPBE the boundary binds the guest. They span 0.05 eV, or 20% of the largest."}, "cohesion": {"method": "The cell is parted at the weakest cut that was found for the clean boundary (others may be as weak) by 13 Å of vacuum, with a dipole correction, and relaxed. The change in the work of separation is the guest's energy on the faces less that in its lowest form at the boundary (Rice and Wang's measure), so a positive one strengthens it and a negative one embrittles it. This is ideal brittle parting, with no plasticity, and it matters only as far as the guest gathers there. r²SCAN relaxed 3 of the potential's forms on the faces.", "lab_check": "This sort passed its lab check, of the sign of a guest's effect on cohesion in metals. Most of those measurements are loose, and the size of the change is unchecked.", "with_the_guest_in_its_lowest_form_on_or_just_under_either_face": {"form": "in place of Cu, in the outermost plane of a face", "r²SCAN": {"site_without_the_guest": {"neighbours": "7 Cu at a mean 2.48 Å"}, "guest_to_neighbours_A": {"Cu": [2.37, 2.37, 2.4, 2.42, 2.42, 2.46, 2.46]}, "largest_move_of_the_host_A": 0.15, "guest_Bader_charge_e": -0.58, "change_in_work_function_eV": 0.03, "segregation_energy_eV": -1.38}, "change_in_work_of_separation_eV_per_guest": {"r²SCAN": -1.14, "PBEsol": -1.0, "RPBE": -0.92}, "at_this_coverage": {"r²SCAN": {"J_m2": -0.22, "percent_of_the_clean_work": -6.4}}, "agreement": "The methods agree on the sign. In r²SCAN, PBEsol and RPBE it lowers the work of separation of the boundary. They span 0.22 eV, or 19% of the largest."}, "with_the_guest_left_where_that_cut_finds_it": "the same form"}, "structure": {"about": "The lowest form at the boundary, relaxed in r²SCAN, in Å, from the guest outwards. The boundary is normal to z.", "cell": [[5.057, -8.386, 0.0], [5.057, 8.386, 0.0], [0.0, 0.0, 24.006]], "atoms": "P 0.00 0.00 0.00; Cu 0.01 -0.01 2.35; Cu -1.27 -0.38 -2.06; Cu 0.01 -2.27 -0.93; Cu 1.27 -0.38 -2.06; Cu -1.26 1.90 -0.94; Cu 1.27 1.90 -0.94; Cu -2.52 -0.01 0.08; Cu 2.53 -0.02 0.08; Cu 0.01 2.28 1.26; Cu -1.27 -1.95 1.27; Cu 1.29 -1.96 1.27; Cu 0.01 1.54 -3.14; Cu -2.55 -0.01 2.48; Cu -2.55 -2.30 -0.95; Cu 2.57 -0.01 2.47; Cu 2.55 -2.31 -0.95; Cu -2.54 2.29 1.28; Cu 2.56 2.28 1.28; Cu 0.01 -2.27 3.46; Cu -1.25 1.90 3.46; Cu 1.27 1.90 3.46; Cu 0.00 -0.76 -4.21; Cu -1.26 -2.66 -3.11; Cu 1.27 -2.67 -3.11; Cu -2.52 1.53 -3.11; Cu 2.53 1.53 -3.12; Cu 0.00 3.81 -2.07; Cu -3.79 -0.38 -2.06; Cu 3.80 -0.38 -2.06; Cu -3.79 1.91 -0.94; Cu 3.80 1.90 -0.94; Cu -1.26 4.18 0.07; Cu 1.27 4.18 0.07; Cu -1.25 -4.20 0.07; Cu 1.27 -4.20 0.07; Cu -3.79 -1.93 1.26; Cu 3.81 -1.93 1.26; Cu -1.24 -0.38 4.56; Cu 1.26 -0.38 4.56; Cu -2.52 -2.28 3.47; Cu 2.54 -2.29 3.47; Cu -2.52 -0.76 -4.20; Cu 2.52 -0.76 -4.20; Cu -2.52 3.80 -2.07; Cu -1.25 4.18 2.46; Cu 2.53 3.80 -2.06; Cu 0.01 -4.57 -2.06; Cu 1.28 4.18 2.46; Cu -1.24 -4.19 2.46; Cu 1.27 -4.19 2.46; Cu -3.79 1.92 3.48; Cu 3.80 1.91 3.47; Cu -1.27 1.15 -5.28; Cu 1.27 1.15 -5.28; Cu -1.26 3.44 -4.22; Cu 1.27 3.44 -4.22; Cu -5.04 -0.01 2.47; Cu 0.01 1.53 5.64; Cu 0.01 3.81 4.60; Cu -3.79 -0.38 4.60; Cu 3.81 -0.38 4.60; Cu 0.00 -3.05 -5.27; Cu 0.00 6.10 -0.94; Cu 0.01 -6.13 1.27; Cu -1.26 -2.66 5.64; Cu 1.27 -2.66 5.63; Cu -2.52 1.53 5.64; Cu 2.53 1.53 5.64; Cu -2.52 3.81 4.59; Cu 0.01 -4.57 4.60; Cu 2.54 3.81 4.59; Cu -2.53 -3.04 -5.27; Cu 2.52 -3.04 -5.27; Cu -1.27 -1.14 -6.37; Cu 1.26 -1.14 -6.37; Cu -3.79 1.15 -5.27; Cu 3.79 1.15 -5.27; Cu -1.26 -4.95 -4.21; Cu 1.27 -4.95 -4.21; Cu -1.26 5.72 -3.12; Cu 1.27 5.73 -3.12; Cu 0.00 -0.76 6.73; Cu 0.01 6.10 3.47; Cu 0.00 3.05 -6.37; Cu -2.52 -0.76 6.73; Cu 2.53 -0.76 6.73; Cu -0.01 0.77 -7.42; Cu 3.79 -1.14 -6.36; Cu -3.80 -1.14 -6.36; Cu 2.53 3.05 -6.37; Cu -2.53 3.05 -6.37; Cu 0.00 5.34 -5.27; Cu 0.00 -6.85 -3.11; Cu -1.26 3.43 6.74; Cu 1.27 3.43 6.74; Cu 2.52 0.77 -7.42; Cu -2.54 0.77 -7.42; Cu -1.26 1.15 7.79; Cu 1.26 1.15 7.79; Cu -1.26 5.72 5.64; Cu 1.27 5.72 5.64; Cu 1.26 -3.43 -7.42; Cu -1.27 -3.43 -7.41; Cu 0.00 -5.34 -6.37; Cu 0.00 -3.04 7.79; Cu 0.00 8.37 0.07; Cu -1.26 -4.95 6.74; Cu 1.27 -4.95 6.74; Cu -0.01 -1.52 -8.54; Cu 0.00 7.63 -4.21; Cu 2.53 -3.05 7.79; Cu -2.53 -3.05 7.79; Cu 3.79 1.15 7.79; Cu -3.79 1.15 7.79; Cu 0.01 -6.85 5.64; Cu 1.26 4.96 -7.41; Cu -1.27 4.96 -7.42; Cu 2.52 -1.53 -8.54; Cu 1.25 2.67 -8.54; Cu -1.27 2.67 -8.54; Cu -2.54 -1.52 -8.54; Cu 1.26 -1.14 8.89; Cu -1.27 -1.15 8.89; Cu 0.00 3.05 8.89; Cu 0.00 5.34 7.79; Cu 1.25 0.39 -9.55; Cu -1.28 0.39 -9.55; Cu 3.79 -1.15 8.89; Cu 2.52 3.05 8.89; Cu -3.79 -1.15 8.89; Cu -2.53 3.05 8.89; Cu -0.01 0.76 9.94; Cu 0.00 7.62 6.74; Cu -0.01 -3.80 -9.55; Cu 3.78 0.39 -9.55; Cu 2.52 0.77 9.94; Cu -3.80 0.39 -9.55; Cu -2.54 0.77 9.94; Cu 1.25 -5.72 -8.54; Cu -1.27 -5.72 -8.54; Cu 0.00 -5.34 8.89; Cu 2.52 -3.80 -9.55; Cu -2.54 -3.80 -9.55; Cu 1.26 -3.43 9.94; Cu -1.27 -3.43 9.94; Cu -0.01 4.59 -9.55; Cu -0.01 -7.62 -7.42; Cu -0.01 6.86 -8.54; Cu 1.25 -1.88 -10.74; Cu -1.28 -1.88 -10.74; Cu -0.01 2.31 -10.74; Cu -0.01 -1.52 11.06; Cu 1.26 4.96 9.94; Cu -1.27 4.96 9.94; Cu 2.52 2.31 -10.74; Cu -2.54 2.31 -10.74; Cu 2.52 -1.52 11.06; Cu 1.25 2.67 11.06; Cu -1.27 2.67 11.06; Cu -2.54 -1.52 11.06; Cu 3.78 -1.88 -10.74; Cu -3.80 -1.88 -10.74; Cu 1.25 0.39 -11.94; Cu -1.28 0.39 -11.94; Cu -0.01 -6.07 -10.74; Cu 1.25 -5.72 11.06; Cu -1.27 -5.72 11.06; Cu -0.01 -7.62 9.94; Cu -0.01 -3.80 -11.94; Cu 3.78 0.39 -11.94; Cu -3.80 0.39 -11.94; Cu 2.52 -3.80 -11.94; Cu -2.54 -3.80 -11.94; Cu -0.01 4.59 -11.94; Cu -0.01 6.86 11.06"}, "run_times": ["relaxations with the learned potential PET-MAD, which propose the guest's sites, 3 runs (108 to 176 atoms): 177 to 348 s each on 16 vCPUs (AMD EPYC, Intel Xeon).", "r²SCAN relaxation, 5 runs (108 to 176 atoms): 95 to 243 s each on 8 vCPUs (AMD EPYC).", "r²SCAN single point, with a search for lower electronic states, in the DFT code, 2 runs (108 to 176 atoms): 354 to 761 s each on 16 vCPUs (AMD EPYC).", "r²SCAN single point, with a search for lower electronic states, in the DFT code, 7 runs (108 to 177 atoms): 32 to 86 s each on one H200.", "PBEsol stresses of the perfect crystal, for its lattice, in the DFT code (1 atoms): 4 s on 16 vCPUs (AMD EPYC).", "PBEsol single point, with a search for lower electronic states, in the DFT code, 2 runs (108 atoms): 319 to 472 s each on 8 vCPUs (AMD EPYC).", "RPBE stresses of the perfect crystal, for its lattice, in the DFT code (1 atoms): 5 s on 16 vCPUs (AMD EPYC).", "RPBE single point, with a search for lower electronic states, in the DFT code, 2 runs (108 atoms): 466 to 474 s each on 8 vCPUs (AMD EPYC).", "r²SCAN relaxation, 9 runs (176 to 177 atoms): 9 to 22 s each on one H200.", "r²SCAN relaxation, 2 runs (176 atoms): 10 to 15 s each on one H100.", "r²SCAN single point, with a search for lower electronic states, in the DFT code, 3 runs (176 atoms): 57 to 83 s each on one H100.", "PBEsol single point, with a search for lower electronic states, in the DFT code, 2 runs (176 atoms): 27 to 33 s each on one H200.", "PBEsol single point, with a search for lower electronic states, in the DFT code (176 atoms): 531 s on 16 vCPUs (AMD EPYC).", "RPBE single point, with a search for lower electronic states, in the DFT code, 3 runs (176 atoms): 26 to 33 s each on one H200.", "RPBE single point, with a search for lower electronic states, in the DFT code (176 atoms): 399 s on 16 vCPUs (AMD EPYC).", "r²SCAN relaxation (176 atoms): 170 s on 16 vCPUs (AMD EPYC).", "PBEsol single point, with a search for lower electronic states, in the DFT code (176 atoms): 34 s on one H100."]}